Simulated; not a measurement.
{"formula": "Bi3CmRu4O14", "space_group": "R-3m", "property": "plasma frequency and Fermi velocity", "method": {"name": "r²SCAN", "program": "The DFT code and BoltzTraP2 26.3.1", "known_error": "In our tests on 28 metals, its plasma frequencies missed the measured ones by 13% in the median and were mostly too high, most of all in the magnets Fe and FeSn, at 1.7 and 2.6 times the measured."}, "notes": ["BoltzTraP2 interpolated the bands from 205 irreducible k-points. The sums over the Fermi surface are at 300 K, without spin–orbit coupling, averaged over magnetic domains. The plasma frequency is Drude's, unscreened. All electrons are taken to have one mean free path λ, which isn't calculated. Correlations that make electrons heavier are left out.", "In reality an actinide's 5f bands are much changed by spin–orbit coupling and by correlation, which are left out, so these figures are only a rough guide wherever those bands reach the Fermi level.", "These are the figures of the magnetic order that is given, and can change much with that order.", "The remaining notes are on the crystal's structure and ground state.", "Nearly all the compounds of Cm from which the hull is built are copies of like elements' compounds, so a missing competing phase is likelier than usual.", "Without a U, r²SCAN can turn an insulating oxide or halide with moments into a metal.", "The magnetic orders were compared without spin–orbit coupling, which is strong on Ru, and can change which is lowest.", "r²SCAN can give a metal moments that are too large, or that the real one lacks, and can choose the wrong order."], "caution": "The crystal's structure or ground state is in some doubt; see the notes after the results.", "values": {"plasma_frequency_eV": 1.58, "rms_fermi_velocity_1e5_m_per_s": 2.19, "resistivity_times_mean_free_path_1e-16_ohm_m2": 45.9, "lowest_plasma_frequency_eV": 1.53, "highest_plasma_frequency_eV": 1.69, "resistivity_times_mean_free_path_along_best_axis_1e-16_ohm_m2": 41.0, "resistivity_times_mean_free_path_along_worst_axis_1e-16_ohm_m2": 48.8, "spin_polarisation_of_current_percent": 12}, "structure": {"cell": {"a": 7.279, "c": 18.022}, "sites": [["Bi", "9d", 0.5, 0, 0.5], ["Cm", "3a", 0, 0, 0], ["Ru", "3b", 0, 0, 0.5], ["Ru", "9e", 0.5, 0, 0], ["O", "6c", 0, 0, 0.124], ["O", "18h", 0.1356, 0.8644, 0.6938], ["O", "18h", 0.1349, 0.8651, 0.4426]], "relaxed_in": "r²SCAN", "starting_structure": "a guess, made by putting other elements into another crystal's structure, with its cell estimated from like compounds, by learned potentials and a fit to DFT's volumes"}, "ground_state": {"method": "r²SCAN", "program": "dft", "energy_above_hull_meV_per_atom": 8, "magnetic_order": "ferrimagnetic", "kind_of_order_is_decided_in_this_method": false}, "notes_on_the_results": {"notes": ["The plasma frequency is 1.53 eV in the ab plane and 1.69 along c, with a root mean square of 1.58.", "The resistivity times λ is 48.8 × 10⁻¹⁶ Ω m² in the ab plane and 41.0 along c, with a harmonic mean of 45.9.", "The mean plasma frequency is 1.18 eV for the majority spin and 1.05 eV for the minority spin, which add in squares. In these sums the two spins have 0.16 and 0.09 states per eV and atom, with root-mean-square velocities of 2.05 and 2.40 × 10⁵ m/s. With one relaxation time, the current's spin polarisation is 12%, in favour of the majority spin.", "The remaining notes are on the crystal's structure and ground state.", "The magnetic order is undecided, since the lowest states are too close to rank with confidence.", "In its magnetic order, a distortion shifts atoms by up to 0.02 Å, which is averaged out in the structure that is given."]}, "run_times": {"this_property": ["r²SCAN single point with band energies, 3 runs (22 atoms, 7×7×7 k-mesh, spin-polarised): from 2.6 min (bands at 86 k-points) to 6.6 min (bands at 320 k-points) on 16 vCPUs (Intel Xeon), summing to 12 min.", "BoltzTraP2, band interpolation and Boltzmann transport, 2 runs (22 atoms): 3 s (11 bands, 86 irreducible k-points) and 3 s (10 bands, 205 irreducible k-points) on 4 vCPUs (AMD EPYC).", "Together these used 3.3 vCPU-hours."]}}